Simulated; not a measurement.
{"material": "P4₂/mnm TaO₂(100) on P3₁21 Se(10-10)", "family": "metals on semiconductors and insulators", "design": {"substrate": "Se", "film": "TaO2", "fit": 1}, "method": "One abrupt interface between two stoichiometric slabs in vacuum, at 0 K, with the film strained to the substrate. Indices are on the axes of each space group's standard setting. Each crystal was relaxed beforehand in r²SCAN+rVV10 in VASP. The learned potential PET-MAD ranked its faces and endings, and with D3 chose the arrangement, and but for magnetic metals and some other magnets set the film's thinning and inner displacements and each slab's far face, which DFT holds as they are. r²SCAN+rVV10 in our DFT code (PAW, 480 eV, dipole correction) relaxed up to 6 Å on each side of the interface, and the same atoms of each slab alone, for up to three pairs of endings. The values are those of the pair with the highest work of separation less the cost of its two cuts, which is the potential's less what the bare slabs gain in DFT. Band edges are those of the unstrained bulk crystals in HSE06, plus any spin–orbit shift from r²SCAN in VASP, lined up by the atoms' potentials in each slab's middle, and followed to the interface along any field there.", "check_against_measurements": {"summary": "The barriers were compared with published measurements on 249 pairs, whatever face was measured and with a pair's two barriers related by its measured gap, and were 0.45 eV off for electrons and 0.53 for holes (root mean square), with the largest misses on wide gaps. Their differences between two substrates under one metal beat predicting none, though for electrons only narrowly without the gaps of over 5 eV, but those between two metals on one substrate didn't: they were 0.44 eV off against 0.38, though 70% of those measured at 0.2 eV or more had the right sign. The works were compared with those of 62 pairs, mostly from liquid drops on ceramics or glass and then raised by 28% (the median by which the solid metals' calculated surface energies exceed their liquids' measured surface tensions), and were 0.76 J/m² too high on average, most of all on nitrides, SiC and diamond, and their differences were worse than predicting none (1.04 against 0.54 J/m²). The dipole is unchecked. Where two metals' barriers were calculated to differ by 0.65 eV or more, the measured difference was typically a third of that, so a ranking of metals is the calculation's, and may not hold in real contacts. The 25 electron barriers that were calculated at 0.6 eV or less, with 1.5 eV or more for holes, were 0.5 eV too low on average. About a fifth of the library was added after this comparison: most of its magnets, ordered alloys and semimetals, every crystal of over 24 atoms, and those with Pr, Nd or a noble gas. Eleven electron barriers with those metals, seven of them Cr's, were then 0.77 eV off, or 0.43 without Cr on BN, which was 2.2 eV too low. Three more were stopped unfinished.", "properties": {"electron barrier": {"bar": "missed, with an error in a change of substrate of 0.63 eV, against a bar of 0.40 and 1.31 for predicting no change", "least_change_taken_as_resolved": "0.65 eV"}, "hole barrier": {"bar": "missed, with an error in a change of substrate of 0.80 eV, against a bar of 0.40 and 1.71 for predicting no change", "least_change_taken_as_resolved": "0.8 eV"}}, "failed": {"a barrier's change between two metals on one substrate": "an error of 0.44 eV, against a bar of 0.40 and 0.38 for predicting no change", "work of separation": "an error in a change of 1.04 J/m², against a bar of 0.45 and 0.54 for predicting no change"}}, "known_limit": "Against measurements of liquid metals on crystals with a gap, this method's works of separation did worse than predicting no change. They are those of ideal, clean faces, and can be many times the measured ones, above all on diamond, SiC and nitrides.", "warnings": ["Nothing tests how far the two crystals would react in time, or whether this interface could be grown. Other faces, endings or oxygen contents can give very different values."], "caution": "Some of these results are doubtful; see the notes after them.", "substrate": {"formula": "Se", "space_group": "P3_121", "lattice_lengths_A": [4.312, 4.312, 5.031], "face": "(10-10)", "cells_in_the_ending": 1, "outer_planes_before_relaxing": "Se, Se at 0.9 Å, Se at 1.7 Å", "hse06_gap_eV": 1.57, "r2scan_rvv10_gap_without_spin_orbit_coupling_eV": 1.09, "spin_orbit_coupling_included": true, "bare_ionisation_energy_eV": 5.42, "bare_electron_affinity_eV": 3.85}, "film": {"formula": "TaO2", "space_group": "P4_2/mnm", "lattice_lengths_A": [4.948, 4.948, 2.853], "face": "(100)", "cells_in_the_ending": 1, "outer_planes_before_relaxing": "O, Ta at 1.1 Å, O at 2.1 Å, O at 2.5 Å", "on_the_relaxed_bare_face": "each element's outermost atom lies at a depth of 0.0 Å for O and 1.4 Å for Ta", "note": "The lattice lengths are the unstrained crystal's, and the bare levels the strained film's.", "bare_work_function_eV": 4.5}, "fit": "3 cells of TaO₂(100) on 2 of Se(10-10), with [010] along [0001], in 43.4 Å² and 81 atoms; the film is strained by +1.7% and +0.7% in the plane and −1.7% along its normal", "values": {"electron_barrier_eV": 1.21, "hole_barrier_eV": 0.37, "work_of_separation_J_per_m2": 1.01, "shortest_distance_across_A": 2.48, "interface_dipole_eV": -0.55}, "standard_errors": {}, "definitions": {"electron_barrier_eV": "The substrate's conduction edge less the Fermi level.", "hole_barrier_eV": "The Fermi level less the substrate's valence edge.", "work_of_separation_J_per_m2": "The energy to part the interface into two relaxed slabs, with the film still strained.", "shortest_distance_across_A": "The shortest distance between an atom of the substrate and one of the film.", "interface_dipole_eV": "How far joining raises the film's levels against the substrate's, from where a common vacuum level puts them."}, "search": ["the learned potential PET-MAD, with D3's dispersion, relaxed 32 placings, and has a work of separation of 1.08 J/m² for this one", "Se ends, before relaxing and in one cell of its face, in Se, Se at 0.9 Å, Se at 1.7 Å", "TaO₂ ends, before relaxing and in one cell of its face, in O, Ta at 1.1 Å, O at 2.1 Å, O at 2.5 Å"], "other_endings": [], "bonding": "shortest distance across 2.48 Å (Ta–Se, the film's atom first); contacts within 1.17 times their covalent radii and 0.7 Å of both atoms' shortest: Ta–Se 9.2 per nm² at 2.48–2.79 Å", "structure": {"cell_A": [[0.0, 5.031, 0.0], [-8.624, 0.0, 0.0], [0.0, 0.0, 48.0]], "symbols": "Se Se Se Se Se Se Se Se Se Se Se Se Se Se Se Se Se Se Se Se Se Se Se Se Se Se Se Se Se Se Se Se Se Se Se Se O Ta O O Ta O O Ta O O Ta O O Ta O O Ta O O Ta O O Ta O O Ta O O Ta O O Ta O O Ta O O Ta O O Ta O O Ta O", "substrate_atoms": 36, "positions_from_the_learned_potential_A": [[-1.71, 4.93, 6.63], [-3.13, 1.6, 7.41], [-1.69, 3.26, 8.32], [-3.86, 5.02, 10.51], [-0.98, 1.68, 11.35], [-3.82, 3.35, 12.2], [-1.66, 0.0, 14.24], [-3.14, 1.68, 15.09], [-1.66, 3.35, 15.94], [-3.82, 0.0, 17.97], [-0.98, 1.68, 18.82], [-3.82, 3.35, 19.67], [-1.66, 0.0, 21.7], [-3.11, 1.63, 22.55], [-1.72, 3.26, 23.54], [-4.68, 0.31, 26.61], [-1.43, 1.71, 25.86], [-4.74, 3.83, 28.47], [-6.02, 4.93, 6.63], [-7.44, 1.6, 7.41], [-6.0, 3.26, 8.32], [-8.17, 5.02, 10.51], [-5.29, 1.68, 11.35], [-8.13, 3.35, 12.2], [-5.98, 0.0, 14.24], [-7.45, 1.68, 15.09], [-5.98, 3.35, 15.94], [-8.13, 0.0, 17.97], [-5.29, 1.68, 18.82], [-8.13, 3.35, 19.67], [-5.98, 0.0, 21.7], [-7.45, 1.7, 22.47], [-6.05, 3.37, 23.4], [-8.4, 0.25, 25.49], [-6.65, 1.49, 26.63], [-0.03, 3.94, 28.6], [-8.07, 0.2, 41.37], [-6.63, 0.58, 40.13], [-8.07, 1.83, 39.38], [-6.64, 4.21, 38.85], [-8.07, 3.09, 37.77], [-6.64, 1.95, 36.79], [-8.08, 4.51, 36.41], [-6.64, 0.56, 35.35], [-8.09, 1.67, 34.39], [-6.62, 4.11, 33.94], [-8.2, 3.03, 32.88], [-6.64, 2.15, 32.21], [-8.02, 4.45, 31.51], [-6.72, 4.95, 30.0], [-7.87, 1.44, 29.98], [-2.32, 0.2, 41.37], [-0.88, 0.58, 40.13], [-2.32, 1.83, 39.38], [-0.89, 4.21, 38.85], [-2.33, 3.09, 37.77], [-0.89, 1.95, 36.79], [-2.33, 4.51, 36.41], [-0.89, 0.56, 35.35], [-2.33, 1.68, 34.34], [-0.91, 4.17, 33.94], [-2.36, 3.06, 32.88], [-0.91, 1.91, 31.9], [-2.34, 4.44, 31.39], [-0.83, 0.46, 30.36], [-2.38, 1.18, 29.48], [-5.2, 0.2, 41.37], [-3.76, 0.58, 40.13], [-5.2, 1.83, 39.38], [-3.77, 4.21, 38.85], [-5.2, 3.09, 37.77], [-3.77, 1.95, 36.79], [-5.2, 4.51, 36.41], [-3.76, 0.56, 35.35], [-5.18, 1.68, 34.39], [-3.78, 4.22, 33.93], [-5.12, 3.06, 32.94], [-3.8, 1.87, 31.89], [-5.27, 4.37, 31.38], [-3.87, 0.55, 30.47], [-5.39, 1.37, 29.77]], "relaxed_positions_A": [[-1.71, 4.93, 6.63], [-3.13, 1.6, 7.41], [-1.69, 3.26, 8.32], [-3.86, 5.02, 10.51], [-0.98, 1.68, 11.35], [-3.82, 3.35, 12.2], [-1.66, 0.0, 14.24], [-3.14, 1.68, 15.09], [-1.66, 3.35, 15.94], [-3.82, 0.0, 17.97], [-0.98, 1.68, 18.82], [-3.82, 3.35, 19.67], [-1.66, 0.0, 21.7], [-3.13, 1.66, 22.56], [-1.7, 3.34, 23.45], [-4.56, 0.32, 26.55], [-1.35, 1.59, 26.07], [-4.67, 3.85, 28.42], [-6.02, 4.93, 6.63], [-7.44, 1.6, 7.41], [-6.0, 3.26, 8.32], [-8.17, 5.02, 10.51], [-5.29, 1.68, 11.35], [-8.13, 3.35, 12.2], [-5.98, 0.0, 14.24], [-7.45, 1.68, 15.09], [-5.98, 3.35, 15.94], [-8.13, 0.0, 17.97], [-5.29, 1.68, 18.82], [-8.13, 3.35, 19.67], [-5.98, 0.0, 21.7], [-7.46, 1.68, 22.52], [-6.04, 3.36, 23.42], [-8.39, 0.08, 25.56], [-6.63, 1.35, 26.68], [-0.01, 3.96, 28.53], [-8.08, 0.22, 41.31], [-6.64, 0.6, 40.07], [-8.08, 1.84, 39.32], [-6.65, 4.22, 38.79], [-8.09, 3.11, 37.71], [-6.65, 1.97, 36.73], [-8.09, 4.53, 36.35], [-6.65, 0.57, 35.29], [-8.1, 1.66, 34.33], [-6.63, 4.13, 33.89], [-8.19, 3.04, 32.81], [-6.65, 2.15, 32.15], [-8.02, 4.46, 31.46], [-6.74, 4.98, 29.92], [-7.89, 1.47, 29.94], [-2.33, 0.22, 41.31], [-0.89, 0.6, 40.07], [-2.33, 1.84, 39.32], [-0.9, 4.22, 38.79], [-2.34, 3.11, 37.71], [-0.9, 1.97, 36.73], [-2.34, 4.53, 36.35], [-0.9, 0.57, 35.29], [-2.34, 1.66, 34.27], [-0.92, 4.16, 33.9], [-2.37, 3.09, 32.82], [-0.91, 1.94, 31.84], [-2.35, 4.45, 31.32], [-0.84, 0.47, 30.28], [-2.4, 1.25, 29.47], [-5.21, 0.22, 41.31], [-3.77, 0.6, 40.07], [-5.21, 1.84, 39.32], [-3.78, 4.22, 38.79], [-5.21, 3.11, 37.71], [-3.78, 1.97, 36.73], [-5.21, 4.53, 36.35], [-3.77, 0.57, 35.29], [-5.19, 1.67, 34.32], [-3.76, 4.2, 33.9], [-5.13, 3.09, 32.87], [-3.81, 1.88, 31.86], [-5.28, 4.38, 31.32], [-3.9, 0.58, 30.39], [-5.41, 1.42, 29.73]], "largest_force_eV_per_A": 0.061}, "notes_on_the_results": {"warnings": ["The joined cell has rearranged, moving an atom of Se in Se by 1.6 Å, and another search could end elsewhere.", "The crystals have begun to react or mix, and the values include that. These atoms have lost at least half of their shortest bonds to their own crystal, and are bonded to the other: 2 Se of Se (from Se to Ta)."]}, "run_times": ["structure search with the learned potential PET-MAD and D3 (81 atoms): 198 s on 16 vCPUs (AMD EPYC).", "r²SCAN+rVV10 potentials and edges of a bulk crystal in our DFT code (3 atoms): 14 s on 16 vCPUs (Intel Xeon).", "HSE06 band edges of a bulk crystal in our DFT code (3 atoms): 12 s on 16 vCPUs (AMD EPYC).", "r²SCAN+rVV10 relaxation of a slab in our DFT code, 3 runs (36 to 81 atoms): 45 to 199 s each on 16 vCPUs (AMD EPYC, Intel Xeon).", "r²SCAN+rVV10 single point of a slab in our DFT code, 3 runs (36 to 81 atoms): 27 to 216 s each on 16 vCPUs (AMD EPYC, Intel Xeon)."]}